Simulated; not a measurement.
{"formula": "Ca3Rh(CN)3", "space_group": "P6_3/m", "property": "Seebeck coefficient against doping and temperature", "of": {"carriers": "holes"}, "method": {"name": "Boltzmann equation at a constant relaxation time, on HSE06's bands with spin–orbit coupling, as our own script fitted them to its levels and r²SCAN's", "program": "The DFT code and BoltzTraP2 26.3.1", "known_error": "In our tests on 16 doped crystals with gaps under 1 eV in r²SCAN, it missed 66 measured coefficients by 20 μV/K in the median, and nine in ten by under 70."}, "notes": ["BoltzTraP2 interpolated the bands from 99 k-points that symmetry leaves distinct, and misses further points near the edges by about 1 meV.", "Each mass is that of one parabolic band with as many holes and the same conductivity or Seebeck coefficient. Those are of the holes alone, and count the undoped crystal's own among them.", "The values without an axis are for grains of all orientations side by side.", "While one sign of carrier conducts, the coefficient depends on how the relaxation time changes with energy, and not on its length. The second set of values has scattering in proportion to the density of states, which in doped crystals missed measurements by more, nearly always falling short, and sometimes had the wrong sign.", "Doping only moves the Fermi level in the static crystal's bands, which is crude at 10²¹ per cm³. Phonon drag and polarons are left out, and whether the crystal can be so doped or so heated isn't calculated."], "caution": "Some of these results are doubtful; see the notes after them.", "values": {"net_doping_per_cm3": [1e+18, 1e+19, 1e+20, 1e+21], "seebeck_coefficient_microvolt_per_K": {"300 K": [753, 555, 356, 157], "600 K": [792, 594, 395, 193], "900 K": [666, 605, 408, 205]}, "seebeck_coefficient_with_scattering_by_density_of_states_microvolt_per_K": {"300 K": [734, 536, 338, 145], "600 K": [787, 588, 390, 191], "900 K": [-280, 580, 412, 211]}, "seebeck_coefficient_by_axis_microvolt_per_K": {"a": {"300 K": [748, 550, 351, 152], "600 K": [790, 591, 392, 191], "900 K": [661, 604, 407, 204]}, "c": {"300 K": [779, 581, 382, 182], "600 K": [806, 607, 408, 204], "900 K": [687, 611, 413, 208]}}, "conductivity_over_relaxation_time_1e18_per_ohm_m_s": {"300 K": [0.011, 0.11, 1.0, 10], "600 K": [0.0084, 0.084, 0.84, 7.9], "900 K": [0.0074, 0.067, 0.67, 6.3]}, "conductivity_over_relaxation_time_by_axis_1e18_per_ohm_m_s": {"a": {"300 K": [0.013, 0.13, 1.3, 12], "600 K": [0.01, 0.1, 1.0, 9.5], "900 K": [0.009, 0.081, 0.8, 7.5]}, "c": {"300 K": [0.005, 0.05, 0.5, 5.3], "600 K": [0.0047, 0.047, 0.47, 4.6], "900 K": [0.0043, 0.039, 0.39, 3.7]}}, "undoped_seebeck_coefficient_microvolt_per_K": {"900 K": -495}, "undoped_seebeck_coefficient_with_scattering_by_density_of_states_microvolt_per_K": {"900 K": -719}, "undoped_seebeck_coefficient_by_axis_microvolt_per_K": {"a": {"900 K": -503}, "c": {"900 K": -459}}, "undoped_conductivity_over_relaxation_time_1e18_per_ohm_m_s": {"900 K": 0.0053}, "undoped_conductivity_over_relaxation_time_by_axis_1e18_per_ohm_m_s": {"a": {"900 K": 0.0066}, "c": {"900 K": 0.0028}}, "undoped_carriers_of_each_sign_per_cm3": {"900 K": 1.3e+17}, "fermi_level_below_the_valence_band_top_eV": {"300 K": [-0.17, -0.11, -0.05, 0.02], "600 K": [-0.39, -0.27, -0.15, -0.02], "900 K": [-0.61, -0.44, -0.26, -0.07]}, "conductivity_mass_in_electron_masses": {"300 K": [2.7, 2.7, 2.7, 2.8], "600 K": [3.3, 3.3, 3.4, 3.6], "900 K": [4.2, 4.2, 4.2, 4.5]}, "seebeck_mass_in_electron_masses": {"300 K": [7.5, 7.5, 7.4, 6.5], "600 K": [5.1, 5.1, 5.0, 4.5], "900 K": [3.7, 3.7, 3.7, 3.3]}, "highest_power_factor_over_relaxation_time_1e10_W_per_m_K2_s": {"300 K": 25, "600 K": 30, "900 K": 26}, "doping_at_that_power_factor_per_cm3": {"300 K": 8e+20, "600 K": 1e+21, "900 K": 1e+21}, "seebeck_coefficient_at_that_power_factor_microvolt_per_K": {"300 K": 180, "600 K": 193, "900 K": 205}, "gap_of_these_bands_eV": 1.29}, "structure": {"cell": {"a": 8.543, "c": 5.084}, "sites": [["Ca", "6h", 0.357, 0.0585, 0.25], ["Rh", "2c", "1/3", "2/3", 0.25], ["C", "6h", 0.1313, 0.7, 0.25], ["N", "6h", 0.0157, 0.7452, 0.25]], "relaxed_in": "r²SCAN", "starting_structure": "a guess, made by putting other elements into a known structure and scaling its cell"}, "ground_state": {"method": "r²SCAN", "program": "dft", "energy_above_hull_meV_per_atom": 40, "magnetic_order": "none"}, "notes_on_the_results": {"notes": ["The bands are r²SCAN's, corrected by a fit to HSE06's own levels at 36 k-points. Near the edges the fit misses a point that is left out of it by about 1 meV, on average.", "The bands have a gap of 1.29 eV, against a gap of 0.84 eV in r²SCAN with spin–orbit coupling.", "Within 0.3 eV of their top, the valence bands have maxima at K (2 valleys, shared by 2 bands). Valleys with a barrier of under 15 meV between them count as one.", "The undoped crystal's own electrons and holes change the coefficient by 10 μV/K or more up to 10¹⁸ per cm³ at 900 K, and the second set's often at heavier doping and lower temperature too. Those values hang on the gap, and on giving electrons and holes the same relaxation time.", "The undoped values hang on the gap, and the coefficient above all on the assumption that electrons and holes have the same relaxation time. At 300 and 600 K the gap is too wide for the sums to give them.", "The highest power factor is sought among the dopings of 10¹⁷ to 10²¹ per cm³ that give the coefficient the carriers' own sign, and leave the Fermi level within 0.5 eV of the gap. At 600 and 900 K it is still rising at one of those limits.", "The remaining notes are on the crystal's structure and ground state.", "At its size, the gap in r²SCAN is typically 20 to 40% too narrow, by our tests, and can be under half the real one."]}, "run_times": {"this_property": ["r²SCAN+SOC single point with band energies, 5 runs (20 atoms, 96 k-points): from 16 s (bands at 6 k-points) to 70 s (bands at 61 k-points) on 16 vCPUs (Intel Xeon), summing to 2.9 min.", "Gaussian-process model of a hybrid's correction to the bands, 3 runs: 1 to 2 s each on 4 vCPUs (AMD EPYC), summing to 5 s.", "HSE06+SOC single point with band energies, 3 runs (20 atoms, 16 k-points, light settings): from 1.8 min (bands at 9 k-points) to 2.2 min (bands at 12 k-points) on 32 vCPUs (Intel Xeon), summing to 6.3 min.", "BoltzTraP2, band interpolation and Boltzmann transport (20 atoms, 8 bands, 99 irreducible k-points): 3 s on 4 vCPUs (AMD EPYC).", "BoltzTraP2, band interpolation and search for valleys (20 atoms, 8 bands, 99 irreducible k-points): 2 s on 4 vCPUs (AMD EPYC).", "Together these used 4.1 vCPU-hours."]}}